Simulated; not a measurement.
{"formula": "RbCl2F7", "space_group": "P-1", "property": "effective masses", "method": {"name": "r²SCAN without spin–orbit coupling or phonons, as the bare bands' conductivity masses, averaged over each edge's carriers at 300 K", "program": "The DFT code and BoltzTraP2 26.3.1", "known_error": "We have no test on bands as narrow as its holes', whose masses depend strongly on the functional, and whose real carriers often hop as small polarons, while in our tests the electrons' masses of 12 semiconductors were 8% off HSE06's."}, "notes": ["A carrier's mass is the harmonic mean over directions.", "The distance to the next band is the least at one k-point, among the states within 0.1 eV of the edge.", "A density-of-states mass gives the effective density of states at 300 K, and can lie under the conductivity mass where a band isn't parabolic.", "Values are capped at 50 mₑ. A heavier mass is only rough, and the interpolation's noise can make it far too light.", "Coordinates of k are in the reciprocal axes of the conventional cell.", "The remaining notes are on the crystal's structure and ground state.", "The gap of a halide in r²SCAN is typically 25 to 35% too narrow, by our tests."], "caution": "Some of these results are doubtful; see the notes after them.", "structure": {"cell": {"a": 7.726, "b": 7.152, "c": 7.917, "alpha": 110.82, "beta": 119.14, "gamma": 96.87}, "sites": [["Rb", "2i", 0.0795, 0.2912, 0.2918], ["Cl", "2i", 0.248, 0.3211, 0.8485], ["Cl", "2i", 0.4538, 0.9206, 0.6596], ["F", "2i", 0.1366, 0.4318, 0.9739], ["F", "2i", 0.1801, 0.77, 0.5216], ["F", "2i", 0.2342, 0.1188, 0.9253], ["F", "2i", 0.2516, 0.5272, 0.7711], ["F", "2i", 0.2682, 0.9447, 0.2028], ["F", "2i", 0.3883, 0.193, 0.6851], ["F", "2i", 0.4969, 0.6856, 0.6158]], "relaxed_in": "r²SCAN", "starting_structure": "a guess, made by putting other elements into another crystal's structure, and relaxing or resizing it with learned potentials"}, "values": {"electron_mass_mₑ": 2.0, "electron_masses_by_direction_mₑ": {"at 19° from [1−1−1]": 0.76, "at 7° from [01−1]": 7.2, "at 20° from the normal to the bc plane": 19}, "electron_density_of_states_mass_mₑ": 4.2, "effective_density_of_conduction_states_at_300_K_per_cm3": 2.2e+20, "conduction_bottom_at": "zone-boundary point k = (0.5, 0.5, −0.5)", "distance_to_the_next_conduction_band_eV": 0.23, "hole_mass_mₑ": 28, "hole_masses_by_direction_mₑ": {"at 4° from a": 12, "at 18° from the normal to the ab plane": "over 50", "at 11° from the normal to the ac plane": "over 50"}, "hole_density_of_states_mass_mₑ": 19, "effective_density_of_valence_states_at_300_K_per_cm3": 2e+21, "valence_top_at": "near k = (0.56, 0.21, −0.47)", "distance_to_the_next_valence_band_eV": 0.0}, "ground_state": {"method": "r²SCAN", "program": "dft", "energy_above_hull_meV_per_atom": 3, "magnetic_order": "none"}, "notes_on_the_results": {"notes": ["The valence band comes within 0.02 eV of its top at the zone-boundary point k = (0.5, 0.5, −0.5) too.", "Holes, whose edge lies at a point near k = (0.56, 0.21, −0.47): 12.4 mₑ at 4° from a, 52 at 18° from the normal to the ab plane and 110 at 11° from the normal to the ac plane, with a harmonic mean of 27.5. Their band comes within 0.02 eV of that edge at the zone-boundary point k = (0.5, 0.5, −0.5), where the gap counts as direct. Their density-of-states mass, with all bands and valleys, is 18.7 mₑ. At the edge's own wavevector, the next band lies 0.12 eV lower. Among the states within 0.1 eV of the edge, that vertical distance falls to zero.", "A check of the slopes at some points suggests that the interpolation makes the electrons about 10% too heavy.", "The remaining notes are on the crystal's structure and ground state.", "The crystal's relaxation moved far from the starting structure."]}, "run_times": {"this_property": ["r²SCAN single point with band energies, 5 runs (20 atoms, 36 k-points): from 13 s (bands at 92 k-points) to 49 s (bands at 320 k-points) on 16 vCPUs (Intel Xeon), summing to 2.3 min.", "r²SCAN single point with band energies (20 atoms, 36 k-points, bands at 1 k-point): 12 s on 4 vCPUs (Intel Xeon).", "BoltzTraP2, band interpolation and Boltzmann transport (20 atoms, 6 bands, 631 irreducible k-points): 12 s on 4 vCPUs (AMD EPYC).", "Together these used 38 vCPU-minutes."]}}